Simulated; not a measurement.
{"series": "Adsorption of NO on Si(111)", "what_changes": "how the surface is ended", "about": "These values are gathered from the members' own records, and the series may have further members that aren't given here. A pair of members is compared in the methods that have both. The methods disagree on it if two put it in opposite orders, each by more than any stated margin, and it's otherwise too close to tell if one is within that margin. Signs are counted likewise. A percentage is null where the mean size is within the margin. Agreement between methods doesn't show that they're right.", "quantities": [{"quantity": "adsorption energy, in eV", "methods_and_checks": ["Plane-wave PAW DFT, with one adsorbate in a periodic slab's cell. A learned potential proposed the poses, r²SCAN+rVV10 relaxed the best, and the other functionals took its lowest structure, which they relaxed again on metals and left as it was elsewhere, so another form may be lower in them. Each value is for the lowest structure found in which the adsorbate stays whole, counted from the clean slab and the free adsorbate, and is negative for binding. A member that reacted in every start, or in effect in its lowest structure, is missing. Reactions weren't searched for and no barrier was calculated, so a member with no remark on a lower product may be only metastable too. Members can also differ in their cell, as each one's coverage shows, and unlike surfaces in their slab's thickness and in how fully they're ended."], "members": [{"member": "Si(111), with one CH₃ on each top Si atom", "note": "0.9 per nm²; no bond to the surface; the search also met a lower product of a reaction, at -4.29 eV in r²SCAN+rVV10; its class is unchecked against measurements; its own record has a doubt", "r²SCAN+rVV10": -0.11, "rev-vdW-DF2": -0.1, "RPBE-D3": -0.1, "HSE06-D3": -0.09}, {"member": "Si(111), with one Cl on each top Si atom", "note": "0.9 per nm²; no bond to the surface; the search also met a lower product of a reaction, at -0.23 eV in r²SCAN+rVV10; its class is unchecked against measurements; its own record has a doubt", "r²SCAN+rVV10": -0.11, "rev-vdW-DF2": -0.1, "RPBE-D3": -0.1, "HSE06-D3": -0.09}, {"member": "Si(111), with one H on each top Si atom", "note": "0.9 per nm²; no bond to the surface; the search also met a lower product of a reaction, at -0.45 eV in r²SCAN+rVV10; its class is unchecked against measurements", "r²SCAN+rVV10": -0.09, "rev-vdW-DF2": -0.1, "RPBE-D3": -0.09, "HSE06-D3": -0.1, "ωB97M-V": -0.09}], "agreement": {"margin": 0.05, "all methods": {"on_each_member's_sign": {"agree": 3, "disagree": 0}, "on_each_pair's_order": {"agree": 0, "disagree": 0, "too_close_to_tell": 3}}, "rev-vdW-DF2 against r²SCAN+rVV10": {"on_each_member's_sign": {"agree": 3, "disagree": 0}, "on_each_pair's_order": {"agree": 0, "disagree": 0, "too_close_to_tell": 3}, "mean_difference": 0.00333, "mean_absolute_difference_as_percent_of_the_mean_size": 9.7, "mean_absolute_difference_in_changes_between_members_as_percent_of_their_mean_size": null}, "RPBE-D3 against r²SCAN+rVV10": {"on_each_member's_sign": {"agree": 3, "disagree": 0}, "on_each_pair's_order": {"agree": 0, "disagree": 0, "too_close_to_tell": 3}, "mean_difference": 0.00667, "mean_absolute_difference_as_percent_of_the_mean_size": 6.5, "mean_absolute_difference_in_changes_between_members_as_percent_of_their_mean_size": null}, "HSE06-D3 against r²SCAN+rVV10": {"on_each_member's_sign": {"agree": 3, "disagree": 0}, "on_each_pair's_order": {"agree": 0, "disagree": 0, "too_close_to_tell": 3}, "mean_difference": 0.01, "mean_absolute_difference_as_percent_of_the_mean_size": 16.1, "mean_absolute_difference_in_changes_between_members_as_percent_of_their_mean_size": null}}}]}